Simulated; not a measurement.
{"formula": "Fe3Al9Si", "space_group": "P6_3/mmc", "property": "magnetic ground state among collinear orders", "method": {"name": "r²SCAN", "program": "dft", "known_error": "On metals of V to Ni other than oxides and halides in our tests, it told rightly whether a magnet has a net moment or is an antiferromagnet in 82 of 96, made strong magnets' net moments 14% too large on average, and gave moments to 13 of 22 that have no magnetic order. Its competing phases and elements may have used one too. Put on one zero, their energies agreed within 0.13 meV per atom in nine of ten, but about one magnetic run in fifty ended in another state."}, "notes": ["The moments are spins alone, and a site's is that within a sphere whose radius is about 0.4 of its atom's shortest bond.", "r²SCAN can give a metal moments that are too large, or that the real one lacks, and can choose the wrong order."], "caution": "Some of these results are doubtful; see the notes after them.", "values": {"magnetic_order": "antiferromagnetic", "kind_of_order_is_decided_in_this_method": true, "net_moment_μB_per_formula_unit": 0.0, "site_moments_μB": {"Fe": [1.3, -1.3]}, "list_of_orders": [{"order": "the ground state's order (spins opposed in none of the Fe–Fe pairs at 2.68 Å, all at 4.05 Å and none at 4.73 Å)", "energy_meV_per_magnetic_atom": -12.2}, {"order": "parallel spins (1.0 μB on Fe)", "energy_meV_per_magnetic_atom": 0}, {"order": "spins opposed in none of the Fe–Fe pairs at 2.68 Å, half at 4.05 Å and none at 4.73 Å (1.0 μB on Fe)", "energy_meV_per_magnetic_atom": 8.3}, {"order": "spins opposed in 2/3 of the Fe–Fe pairs at 2.68 Å, 1/3 at 4.05 Å and none at 4.73 Å (0.3 to 1.3 μB on Fe)", "energy_meV_per_magnetic_atom": 11.8}]}, "structure": {"cell": {"a": 7.417, "c": 7.502}, "sites": [["Fe", "6h", 0.1207, 0.2414, 0.25], ["Al", "6h", 0.4579, 0.9158, 0.25], ["Al", "12k", 0.2004, 0.4008, 0.5634], ["Si", "2a", 0, 0, 0]], "relaxed_in": "r²SCAN", "starting_structure": "a guess, made by putting other elements into another crystal's structure, and relaxing or resizing it with learned potentials"}, "ground_state": {"method": "r²SCAN", "program": "dft", "energy_above_hull_meV_per_atom": 0}, "notes_on_the_results": {"notes": ["By their coarse meshes of k-points, the list's energies can be several meV off.", "Spins are parallel out to 2.69 Å, and opposed in all of the Fe–Fe pairs at 4.06 Å and in none at 4.73 Å. The spins form alternating (001) layers, 3.8 Å apart.", "This is the lowest state found from 19 collinear starts. The list's distances and energies, per Fe, are from rougher runs with fewer k-points, on the structure relaxed from parallel spins. With the two compared states relaxed and with the full k-points, this state lies 12.2 meV per Fe below parallel spins. The list leaves out further states, from +12.4 up."]}}